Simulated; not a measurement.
{"property": "local vibrational modes of a defect", "host": "α-Al₂O₃", "formula": "Al2O3", "defect": "C on a site of O paired with N on a site of O", "symbol": "C_O–N_O", "charge": "0", "space_group_of_the_host": "R-3c", "series": ["Local modes of C on a site of O paired with another defect, in α-Al₂O₃", "Local modes of C_O–N_O in α-Al₂O₃, by charge", "Local modes of C_O–N_O(0) across hosts"], "method": "Every value is calculated by DFT, and not measured, in the plane-wave PAW program VASP 6.6.1, and is in the meta-GGA r²SCAN unless it's under another method's name. The cell has 80 sites, on the lattice of r²SCAN in our DFT code, with one mean-value k-point, a cutoff of 500 eV and the PAW files Al, C_GW_new, N_GW_new and O_GW_new. Each run began with a rough one in PBEsol. The form and spin that it starts from were the lowest at this charge in HSE06, in a search of many sites, shapes and spins in our DFT code, on an earlier build, in which this charge is stable for some Fermi levels. That leaves out states whose carrier spreads into the host's bands. Such a search misses a lower form in about 4% of cases. r²SCAN relaxed that start, and moved each light atom (C#2 and N#1) by ±0.02 Å along three axes. The other force constants began as the perfect supercell's in r²SCAN, with guessed springs for new bonds. Those that a local mode needs were then calculated, by further moves along it, until at least 95% of it lay along calculated moves. That analysis is by our own code. To compare methods, the screened hybrid HSE06 and the GGAs PBEsol and RPBE were each set to relax the defect in that cell, and to move it there along the highest of those modes, up to three (only the highest of a degenerate set), allowing for a small change in their shape. All keep that one lattice. Each method's own would change its values. There is no dispersion term, spin–orbit coupling, temperature or zero-point expansion of the lattice.", "lab_check": "For modes of heavier atoms, r²SCAN passed a check against 45 measured lines in semiconductors, with none in an oxide. It found no mode for one. Its harmonic values of the rest were 2.0% off on average and 9% at worst, and its changes between defects in one host were 8% off, with the right sign in 269 of the 270 that were over 3%. HSE06 was about 2% off, and PBEsol and RPBE 3 to 4% too low. Over both H and heavier atoms, 45 isotope shifts were 4.6% off. Most of the measured lines were read in abstracts, reviews and tables, and no mode in a gap of the host's bands was among them.", "known_error": "In 95 defects in oxides, nitrides and other crystals with wide gaps, a cell of about twice this size changed local modes by 0.5% on average and 2.6% at most, but for one that relaxed otherwise. A 2×2×2 k-mesh changed those of about 120 defects by 0.2% on average and 3% at most. Harder PAW files at 950 eV changed 115 defects' modes by 0.5% on average and 7% at most. Moving every atom changed three defects' by at most 0.2%. A mode near a band's edge can count as local in one cell and not in another, and one can be missed if it's weakly localised, above all in a gap, or if it lies mostly on a displaced neighbour. Under 1,000 cm⁻¹ HSE06's values, which come from its forces, are now and then rough. ", "definitions": "A local mode here lies outside the perfect crystal's phonon bands (over 1% above their top, or in a gap and 2.5% clear of them), and has at least 30% of its kinetic energy on the light atoms and their neighbours. The defect's other atoms may have modes of their own, which are given apart, and only where they were calculated and lie over 2% above the bands. The point group is that of the atoms within about 3 Å of the defect, to 0.05 Å. Modes that it makes degenerate are given as one, at their mean, since the cell's shape and its k-points can split them, and can lower the point group too. Wavenumbers are harmonic unless they're called anharmonic, and are for each element's commonest isotope. Whether a mode shows in infrared absorption or Raman scattering isn't calculated. A light atom's force constants and own wavenumbers are with every other atom held, along its three principal axes, and aren't lines of a spectrum. Its quartiles are those of the wavenumbers among which its kinetic energy along that axis is shared once all atoms move. Inside the host's bands these are rough, since they rest mostly on the perfect crystal's force constants, and are no sharp lines. A small v is a vacancy.", "structure_in_r²SCAN": {"shape": "One N lies 0.63 Å from a 4-fold site of O, with 1 C at 1.56 Å and 3 Al at 1.83 to 1.95 Å. One C lies 0.59 Å from a 4-fold site of O, with 1 N at 1.56 Å and 4 Al at 1.93 to 2.38 Å. Those two atoms are 1.56 Å apart.", "point_group": "C1", "atoms_Å": {"N#1": "0.000 0.000 0.000", "C#2": "0.978 -0.035 -1.221", "Al#3": "0.735 1.662 -0.224", "Al#4": "0.613 -1.277 1.275", "Al#5": "0.477 -1.377 -2.514", "Al#6": "-1.725 0.112 -0.899", "Al#7": "2.962 0.102 -0.748", "Al#8": "0.455 1.485 -2.982"}, "largest_force_left_eV/Å": 0.009}, "electrons_in_r²SCAN": {"net_spin_μB": 1, "moments_in_the_atoms'_spheres_μB": {"N#1": 0.05, "C#2": 0.4}, "least_gap_within_one_spin_at_the_k_point_eV": 1.75, "energies_of_other_net_spins_above_it_unrelaxed_eV": {"3 μB": 4.68}}, "top_of_the_host's_phonon_bands_in_r²SCAN": "877 cm⁻¹, from the force constants of a perfect cell of 190 sites. Those lack the long-range field of the longest longitudinal optical waves, which may lie higher, or in a gap. Without that field a gap among the optical bands can also close, and a mode in it then isn't listed.", "local_modes": [{"r²SCAN_wavenumber_cm⁻¹": 955, "degeneracy": 1, "lies": "9% above the host's phonon bands", "shares_of_its_kinetic_energy": {"C#2": 0.63, "N#1": 0.12, "Al#5": 0.08, "Al#3": 0.07}, "moves_for_a_longest_of_1": {"N#1": "0.19 0.23 -0.28", "C#2": "0.07 0.65 0.75", "Al#3": "-0.01 -0.22 -0.03", "Al#5": "-0.07 -0.16 -0.15"}, "changes_of_bonds_with_those_moves": {"N#1–C#2": -0.89, "C#2–Al#5": 1.21, "C#2–Al#3": -1.13, "C#2–Al#7": -0.3, "C#2–Al#8": 0.18, "N#1–Al#3": -0.52, "N#1–Al#4": 0.3}, "direction_of_C#2's_move": "41° from the c axis", "isotopes_in_r²SCAN": [{"change": "¹³C in place of ¹²C at C#2", "wavenumber_cm⁻¹": 933, "shift_cm⁻¹": -22.1}, {"change": "¹⁵N in place of ¹⁴N at N#1", "wavenumber_cm⁻¹": 951, "shift_cm⁻¹": -3.5}], "by_method_cm⁻¹": {"r²SCAN": 955, "HSE06": 969, "PBEsol": 955, "RPBE": 954}, "methods'_range_as_%_of_their_mean": 1.5}], "light_atoms_in_r²SCAN": [{"atom": "C#2", "neighbours_Å": {"N#1": 1.565, "Al#5": 1.93, "Al#3": 1.984, "Al#7": 2.043, "Al#8": 2.385}, "principal_axes": [{"axis": "-0.19 -0.68 -0.71", "force_constant_eV/Å²": 32.7, "own_wavenumber_cm⁻¹": 861, "quartiles_cm⁻¹": [840, 950, 950]}, {"axis": "-0.98 0.06 0.21", "force_constant_eV/Å²": 18.8, "own_wavenumber_cm⁻¹": 653, "quartiles_cm⁻¹": [500, 700, 760]}, {"axis": "0.10 -0.73 0.68", "force_constant_eV/Å²": 13.5, "own_wavenumber_cm⁻¹": 552, "quartiles_cm⁻¹": [430, 550, 650]}]}, {"atom": "N#1", "neighbours_Å": {"C#2": 1.565, "Al#3": 1.831, "Al#4": 1.906, "Al#6": 1.948}, "principal_axes": [{"axis": "-0.09 -0.84 0.53", "force_constant_eV/Å²": 29.3, "own_wavenumber_cm⁻¹": 755, "quartiles_cm⁻¹": [640, 820, 870]}, {"axis": "0.93 0.12 0.34", "force_constant_eV/Å²": 23.5, "own_wavenumber_cm⁻¹": 675, "quartiles_cm⁻¹": [580, 720, 780]}, {"axis": "-0.35 0.53 0.77", "force_constant_eV/Å²": 15.0, "own_wavenumber_cm⁻¹": 540, "quartiles_cm⁻¹": [340, 470, 690]}]}], "bonds_by_method_Å": {"N#1–C#2": {"r²SCAN": 1.565, "HSE06": 1.538, "PBEsol": 1.536, "RPBE": 1.558}}, "host_crystal": {"primitive_cell_Å": ["-4.7596 0.0000 0.0000", "2.3798 -4.1219 0.0000", "-2.3798 1.3740 4.3321"], "supercell_matrices": {"80 sites": [[-2, -2, 0], [-2, 0, 0], [0, 0, -2]]}}, "run_times": ["r²SCAN relaxation, force constants and local modes, in VASP, in the small cell (80 atoms): 6,192 s on 16 vCPUs (Intel Xeon).", "HSE06 relaxation and displacements, in VASP, in the small cell (80 atoms): 1,015 s on 32 vCPUs (Intel Xeon).", "PBEsol relaxation and displacements, in VASP, in the small cell (80 atoms): 351 s on 16 vCPUs (AMD EPYC).", "RPBE relaxation and displacements, in VASP, in the small cell (80 atoms): 281 s on 16 vCPUs (AMD EPYC).", "r²SCAN single point at another spin, in VASP, in the small cell (80 atoms): 145 s on 16 vCPUs (AMD EPYC)."]}